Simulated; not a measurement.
{"formula": "Hf8RhPd3", "space_group": "P4/mmm", "property": "orbital make-up of the electronic states", "method": {"name": "r²SCAN, with Löwdin's projections of the states", "program": "our DFT code", "known_error": "In our tests on 61 crystals, our DFT code and VASP agreed within 0.05 eV on a centre and 1 point on a share nine times in ten, but another choice of orbitals often changes a share by 10 to 60% of itself, and typically moves a centre by 0.1 eV, or by 0.3 for an early metal's d and 0.7 for a metal's p."}, "notes": ["Our DFT code projects the states on free atoms' orbitals, made orthogonal by Löwdin's method, and our own script averages over energy, so counts and shares are approximate.", "A shell's centre is the mean energy of the middle 80% of its filled states, over all its element's atoms, and its marks are the means around their 10% and 90% points. Its count includes its share of the bonds, so a formally empty shell has one too.", "Energies are from the Fermi level, and states are counted down to −12 eV, or −17 for Hf 5d. A shell may have gaps between its marks, so its centre is a mean and needn't be a level. Weight in a distant band can pull a mark far out, and the centre too.", "Densities of states are of both spins, and are converged to about 5%, except beside narrow peaks and in dips. Those at the Fermi level are averaged over about 0.1 eV, so beside a steep edge they take in its tail.", "The rest of the states lies in shells that aren't named, such as most elements' outer s, or in no orbital, as between the atoms. Most metals' empty p shells aren't projected on, so their neighbours' counts and shares take in part of that weight.", "These states are calculated without spin–orbit coupling, which would split Hf 5d."], "values": {"filled_shells": {"Hf 5d": {"electrons_per_atom": 3.0, "centre_eV": -1.88, "lower_mark_eV": -4.4, "upper_mark_eV": -0.4}, "Rh 4d": {"electrons_per_atom": 8.3, "centre_eV": -3.1, "lower_mark_eV": -4.3, "upper_mark_eV": -1.4}, "Pd 4d": {"electrons_per_atom": 9.2, "centre_eV": -3.92, "lower_mark_eV": -4.8, "upper_mark_eV": -2.3}}, "states_at_the_fermi_level_per_eV_per_atom": 0.66, "mean_states_per_eV_per_atom_in_ranges_from_the_fermi_level": {"−1.5 to 0 eV": 0.96, "−0.3 to 0 eV": 0.72, "0 to 0.3 eV": 0.61, "0 to 1.5 eV": 0.69}, "shares_at_the_fermi_level_percent": {"Hf 5d": 65, "Pd 4d": 9, "Rh 4d": 8, "the rest": 18}, "states_at_the_fermi_level_per_eV_per_atom_of_its_element": {"Hf 5d": 0.64, "Rh 4d": 0.63, "Pd 4d": 0.24}}, "structure": {"cell": {"a": 3.261, "c": 21.56}, "sites": [["Hf", "2g", 0, 0, 0.1685], ["Hf", "2g", 0, 0, 0.3276], ["Hf", "2h", 0.5, 0.5, 0.0759], ["Hf", "2h", 0.5, 0.5, 0.4203], ["Rh", "1a", 0, 0, 0], ["Pd", "1b", 0, 0, 0.5], ["Pd", "2h", 0.5, 0.5, 0.248]], "relaxed_in": "r²SCAN", "starting_structure": "a guess, made by putting other elements into another crystal's structure, and relaxing or resizing it with learned potentials"}, "ground_state": {"method": "r²SCAN", "program": "our DFT code", "energy_above_hull_meV_per_atom": 1, "magnetic_order": "none"}, "notes_on_the_results": {"notes": ["Within 1.5 eV of the Fermi level the density of states, per eV and atom and averaged over about 0.1 eV, is highest (1.85) at −0.80 eV. It stays above half of that from −1.08 to −0.58 eV. Within 1.5 eV of the Fermi level it is lowest (0.42) at +0.60 eV."]}, "run_times": {"this_property": ["Our DFT code, r²SCAN single point with density of states (12 atoms, 363 k-points, 1,200-point k-mesh for the density of states): 52 s on 16 vCPUs (Intel Xeon)."]}}